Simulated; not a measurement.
{"material": "P-1 Ca₂V₂O₇(001) on I-42d CuInS₂(110)", "family": "junctions of semiconductors and insulators", "design": {"substrate": "CuInS2", "film": "Ca2V2O7", "fit": 1}, "method": "One abrupt interface between two stoichiometric slabs in vacuum, at 0 K, with the film strained to the substrate. Indices are on the axes of each space group's standard setting. Each crystal was relaxed beforehand in r²SCAN+rVV10 in VASP. The learned potential PET-MAD ranked its faces and endings, and with D3 chose the arrangement, and but for magnetic metals and some other magnets set the film's thinning and inner displacements and each slab's far face, which DFT holds as they are. r²SCAN+rVV10 in our DFT code (PAW, 480 eV, dipole correction) relaxed up to 6 Å on each side of the interface, and the same atoms of each slab alone, for up to three pairs of endings. The values are those of the pair with the highest work of separation less the cost of its two cuts, which is the potential's less what the bare slabs gain in DFT. Band edges are those of the unstrained bulk crystals in HSE06, plus any spin–orbit shift from r²SCAN in VASP, lined up by the atoms' potentials in each slab's middle, and followed to the interface along any field there.", "check_against_measurements": {"summary": "The valence offsets were compared with published measurements on 103 pairs, whatever face was measured, and the conduction offsets on 40, many of them derived from measured gaps. They were 0.91 and 0.93 eV off (root mean square). Half of the valence offsets were within 0.38 eV, but 19 missed by over 1 eV, and the worst by 3.9 eV. Sorted afterwards, those with a face that is said to be made neutral by a partly filled plane, or with a warning of a field, did no better than predicting no change, and those with a gap of over 6 eV were about 1.2 eV off. The work and the dipole are unchecked. About a fifth of the library was added after this comparison: most of its magnets, ordered alloys and semimetals, every crystal of over 24 atoms, and those with Pr, Nd or a noble gas.", "properties": {"valence offset": {"bar": "missed, with a mean error in a change of 0.92 eV, against a bar of 0.35 and 1.76 for predicting no change", "least_change_taken_as_resolved": "0.95 eV"}, "conduction offset": {"bar": "missed, with a mean error in a change of 0.70 eV, against a bar of 0.35 and 1.42 for predicting no change", "least_change_taken_as_resolved": "0.95 eV"}}}, "known_limit": "Our DFT code often warns that a k-mesh, which is shifted off Γ, lacks the crystal's symmetry. For 107 bulk crystals with that warning, the HSE06 gaps were within 0.1 eV of VASP's. Its effect on the slabs is untested.", "warnings": ["Nothing tests how far the two crystals would react in time, or whether this interface could be grown. Other faces, endings or oxygen contents can give very different values."], "substrate": {"formula": "CuInS2", "space_group": "I-42d", "lattice_lengths_A": [5.497, 5.497, 11.102], "face": "(110)", "cells_in_the_ending": 1, "outer_planes_before_relaxing": "CuInS₂, CuInS₂ at 2.1 Å", "on_the_relaxed_bare_face": "each element's outermost atom lies at a depth of 0.0 Å for S, 0.7 Å for In and 0.8 Å for Cu", "hse06_gap_eV": 1.19, "r2scan_rvv10_gap_without_spin_orbit_coupling_eV": 0.36, "spin_orbit_coupling_included": true, "bare_ionisation_energy_eV": 5.83, "bare_electron_affinity_eV": 4.64}, "film": {"formula": "Ca2V2O7", "space_group": "P-1", "lattice_lengths_A": [6.649, 6.915, 6.995], "face": "(001)", "cells_in_the_ending": 1, "outer_planes_before_relaxing": "O, CaO₂ at 0.5 Å, CaVO at 1.1 Å, VO at 1.8 Å", "on_the_relaxed_bare_face": "each element's outermost atom lies at a depth of 0.0 Å for O, 0.8 Å for Ca and 1.2 Å for V", "note": "The lattice lengths are the unstrained crystal's, and the bare levels the strained film's.", "hse06_gap_eV": 4.51, "r2scan_rvv10_gap_without_spin_orbit_coupling_eV": 3.19, "spin_orbit_coupling_included": false, "bare_ionisation_energy_eV": 7.91, "bare_electron_affinity_eV": 3.4}, "fit": "2 cells of Ca₂V₂O₇(001) on 2 of CuInS₂(110), with [010] along [1-11], in 86.3 Å² and 228 atoms; the film is strained by −0.5% and −5.0% in the plane and +2.7% along its normal", "values": {"valence_offset_eV": -3.17, "conduction_offset_eV": 0.15, "work_of_separation_J_per_m2": 0.57, "shortest_distance_across_A": 2.23, "interface_dipole_eV": -1.09, "alignment": "straddling (type I), with the lower conduction edge in CuInS₂ and the higher valence edge in CuInS₂"}, "standard_errors": {}, "definitions": {"valence_offset_eV": "The film's valence edge less the substrate's.", "conduction_offset_eV": "The film's conduction edge less the substrate's.", "work_of_separation_J_per_m2": "The energy to part the interface into two relaxed slabs, with the film still strained.", "shortest_distance_across_A": "The shortest distance between an atom of the substrate and one of the film.", "interface_dipole_eV": "How far joining raises the film's levels against the substrate's, from where a common vacuum level puts them."}, "search": ["the learned potential PET-MAD, with D3's dispersion, relaxed 32 placings of 2 pairs of endings, and has a work of separation of 0.68 J/m² for this one", "CuInS₂ ends, before relaxing and in one cell of its face, in CuInS₂, CuInS₂ at 2.1 Å", "Ca₂V₂O₇ ends, before relaxing and in one cell of its face, in O, CaO₂ at 0.5 Å, CaVO at 1.1 Å, VO at 1.8 Å"], "other_endings": ["in the same DFT with Ca₂V₂O₇ ending in O, O₂ at 1.3 Å, V at 1.8 Å, CaVO at 2.4 Å (the cut goes through a plane of VO₂, and leaves it partly filled, with O), which ranks 0.05 J/m² behind: valence offset −3.19 eV, conduction offset +0.13 eV, dipole −0.43 eV and work of separation 0.51 J/m², with a bare ionisation energy of 8.59 eV for Ca₂V₂O₇ and O–In nearest across (its joined cell's furthest atom, of O, moved 1.52 Å; less sure, for a rearranged joined cell and a rearranged bare slab)"], "bonding": "shortest distance across 2.23 Å (O–In, the film's atom first); contacts within 1.17 times their covalent radii and 0.7 Å of both atoms' shortest: O–In 2.3 per nm² at 2.23–2.30 Å, O–Cu 1.2 per nm² at 2.29 Å, Ca–S 4.6 per nm² at 2.81–3.01 Å", "structure": {"cell_A": [[6.777, 0.0, 0.0], [2.141, 12.736, 0.0], [0.0, 0.0, 56.0]], "symbols": "S Cu In S S Cu In S S Cu In S S Cu In S S Cu In S S Cu In S S Cu In S S Cu In S S Cu In S S Cu In S S Cu In S S Cu In S S Cu In S S Cu In S S Cu In S S Cu In S S Cu In S S Cu In S S Cu In S S Cu In S S Cu In S S Cu In S S Cu In S S Cu In S O O Ca O O Ca V V O O O O O O V V Ca O O Ca O O O O Ca O O Ca V V O O O O O O V V Ca O O Ca O O O O Ca O O Ca V V O O O O O O V V Ca O O Ca O O O O Ca O O Ca V V O O O O O O V V Ca O O Ca O O O O Ca O O Ca V V O O O O O O V V Ca O O Ca O O O O Ca O O Ca V V O O O O O O V V Ca O O Ca O O", "substrate_atoms": 96, "positions_from_the_learned_potential_A": [[5.7, 0.84, 7.32], [5.92, 2.98, 8.0], [1.35, 6.0, 7.93], [1.05, 3.77, 7.2], [4.34, 3.92, 9.27], [2.06, 3.31, 9.18], [4.53, 6.4, 9.35], [2.33, 0.98, 9.49], [1.14, 4.06, 11.17], [5.55, 12.74, 11.28], [5.59, 3.18, 11.28], [5.59, 0.7, 11.41], [2.19, 0.7, 13.12], [0.0, 0.0, 13.23], [2.23, 3.18, 13.23], [4.55, 4.07, 13.34], [5.7, 0.89, 15.06], [5.62, 3.18, 15.17], [3.39, -0.0, 15.17], [1.03, 3.89, 15.29], [4.42, 3.89, 17.0], [2.23, 3.18, 17.12], [0.0, 0.0, 17.12], [2.32, 0.89, 17.23], [1.16, 4.07, 18.95], [3.39, -0.0, 19.06], [5.62, 3.18, 19.06], [5.58, 0.7, 19.17], [2.19, 0.7, 20.89], [0.0, 0.0, 21.0], [2.23, 3.18, 21.0], [4.55, 4.07, 21.12], [5.7, 0.89, 22.83], [5.62, 3.18, 22.95], [3.39, -0.0, 22.95], [1.03, 3.89, 23.06], [4.35, 3.85, 24.72], [2.13, 3.22, 25.0], [0.01, 0.01, 24.92], [2.32, 0.92, 24.98], [1.05, 4.1, 26.82], [3.33, 0.07, 26.86], [5.55, 3.17, 26.79], [5.57, 0.71, 26.94], [2.41, 0.75, 28.77], [2.51, 12.72, 28.36], [2.05, 3.19, 28.98], [4.37, 4.18, 28.66], [3.38, 7.21, 7.32], [3.61, 9.35, 8.0], [5.81, 12.37, 7.93], [5.51, 10.14, 7.2], [2.02, 10.28, 9.27], [6.52, 9.68, 9.18], [0.07, 0.03, 9.35], [6.79, 7.34, 9.49], [5.6, 10.43, 11.17], [1.09, 6.37, 11.28], [3.28, 9.55, 11.28], [3.27, 7.07, 11.41], [6.65, 7.07, 13.12], [4.46, 6.37, 13.23], [6.69, 9.55, 13.23], [2.23, 10.44, 13.34], [3.39, 7.26, 15.06], [3.3, 9.55, 15.17], [7.85, 6.37, 15.17], [5.49, 10.26, 15.29], [2.1, 10.26, 17.0], [6.69, 9.55, 17.12], [4.46, 6.37, 17.12], [6.78, 7.26, 17.23], [5.62, 10.44, 18.95], [7.85, 6.37, 19.06], [3.3, 9.55, 19.06], [3.26, 7.07, 19.17], [6.65, 7.07, 20.89], [4.46, 6.37, 21.0], [6.69, 9.55, 21.0], [2.23, 10.44, 21.12], [3.39, 7.26, 22.83], [3.3, 9.55, 22.95], [7.85, 6.37, 22.95], [5.49, 10.26, 23.06], [2.11, 10.28, 24.72], [6.72, 9.52, 24.89], [4.43, 6.31, 24.88], [6.73, 7.23, 25.01], [5.74, 10.52, 26.71], [7.56, 6.38, 27.04], [3.49, 9.5, 26.65], [3.05, 7.08, 26.79], [6.51, 7.21, 28.89], [4.66, 6.35, 28.12], [6.97, 9.6, 28.71], [2.47, 10.46, 28.61], [5.18, 9.11, 48.8], [7.63, 10.31, 48.14], [3.04, 9.57, 47.96], [4.78, 6.31, 48.25], [3.32, 11.78, 48.16], [6.96, 6.21, 47.6], [6.18, 9.58, 47.58], [4.63, 12.36, 47.23], [2.72, 7.59, 46.91], [6.58, 8.23, 46.62], [5.12, 10.61, 46.58], [2.49, 9.7, 45.65], [7.86, 12.04, 45.38], [4.0, 6.37, 45.36], [3.17, 7.92, 45.06], [8.44, 10.71, 44.53], [6.45, 7.69, 44.34], [4.43, 8.7, 44.29], [1.98, 7.56, 43.97], [5.0, 10.88, 44.0], [7.12, 9.94, 43.74], [2.74, 11.24, 43.35], [4.38, 6.19, 42.35], [6.79, 7.45, 41.96], [2.12, 6.52, 41.75], [5.16, 9.82, 41.77], [2.7, 8.66, 41.38], [7.46, 9.71, 41.35], [5.47, 6.68, 41.15], [4.0, 9.44, 40.65], [3.15, 11.01, 40.42], [7.05, 11.71, 40.26], [4.72, 7.73, 40.0], [1.81, 6.76, 39.26], [7.34, 9.15, 39.01], [4.45, 9.85, 38.83], [3.59, 11.43, 38.61], [7.83, 7.82, 38.11], [6.91, 11.15, 37.91], [4.89, 12.2, 37.88], [2.44, 11.04, 37.49], [4.4, 7.97, 37.5], [6.51, 7.04, 37.3], [2.14, 8.3, 36.9], [4.85, 9.62, 35.9], [7.21, 10.91, 35.48], [2.58, 9.99, 35.38], [4.53, 7.03, 35.26], [3.04, 12.14, 34.9], [6.82, 6.79, 34.94], [5.9, 10.13, 34.69], [3.4, 6.71, 34.12], [2.66, 8.37, 33.77], [6.5, 8.79, 33.84], [5.0, 11.08, 33.56], [2.41, 10.51, 32.13], [7.04, 6.27, 32.51], [3.93, 7.02, 32.29], [2.97, 8.6, 31.92], [7.88, 11.48, 31.52], [6.21, 8.18, 31.65], [4.27, 9.15, 30.98], [1.72, 8.16, 31.0], [4.31, 11.4, 30.89], [6.6, 10.53, 30.68], [8.47, 12.62, 30.44], [4.11, 2.74, 48.8], [6.56, 3.94, 48.14], [1.96, 3.2, 47.96], [5.85, 12.67, 48.25], [2.24, 5.41, 48.16], [8.03, 12.57, 47.6], [5.11, 3.21, 47.58], [3.56, 5.99, 47.23], [1.65, 1.22, 46.91], [5.51, 1.86, 46.62], [4.05, 4.25, 46.58], [1.42, 3.33, 45.65], [6.79, 5.67, 45.38], [5.07, 12.74, 45.36], [2.09, 1.55, 45.06], [7.37, 4.34, 44.53], [5.38, 1.32, 44.34], [3.36, 2.33, 44.29], [0.91, 1.19, 43.97], [3.93, 4.51, 44.0], [6.05, 3.57, 43.74], [1.67, 4.87, 43.35], [5.45, 12.56, 42.35], [5.72, 1.08, 41.96], [1.05, 0.16, 41.75], [4.09, 3.45, 41.77], [1.63, 2.29, 41.38], [6.39, 3.34, 41.35], [4.4, 0.31, 41.15], [2.93, 3.07, 40.65], [2.08, 4.64, 40.42], [5.98, 5.35, 40.26], [3.65, 1.36, 40.0], [0.74, 0.4, 39.26], [6.26, 2.78, 39.01], [3.38, 3.48, 38.83], [2.52, 5.06, 38.61], [6.76, 1.45, 38.11], [5.84, 4.79, 37.91], [3.82, 5.84, 37.88], [1.36, 4.67, 37.49], [3.33, 1.6, 37.5], [5.44, 0.67, 37.3], [1.07, 1.93, 36.9], [3.78, 3.25, 35.9], [6.18, 4.56, 35.51], [1.55, 3.66, 35.32], [3.39, 0.44, 35.27], [2.11, 5.95, 34.86], [5.68, 0.44, 34.99], [4.87, 3.78, 34.72], [2.22, 0.08, 34.16], [1.5, 1.75, 33.94], [5.44, 2.44, 33.86], [4.13, 4.92, 33.64], [1.5, 3.91, 32.89], [7.34, 12.48, 32.75], [2.45, 0.41, 32.27], [2.01, 2.14, 32.17], [7.36, 4.82, 31.72], [5.48, 1.82, 31.59], [3.43, 2.74, 31.48], [0.89, 2.19, 30.94], [3.83, 4.99, 31.34], [5.89, 4.11, 31.35], [1.67, 4.86, 30.33]], "relaxed_positions_A": [[5.7, 0.84, 7.32], [5.92, 2.98, 8.0], [1.35, 6.0, 7.93], [1.05, 3.77, 7.2], [4.34, 3.92, 9.27], [2.06, 3.31, 9.18], [4.53, 6.4, 9.35], [2.33, 0.98, 9.49], [1.14, 4.06, 11.17], [5.55, 12.74, 11.28], [5.59, 3.18, 11.28], [5.59, 0.7, 11.41], [2.19, 0.7, 13.12], [0.0, 0.0, 13.23], [2.23, 3.18, 13.23], [4.55, 4.07, 13.34], [5.7, 0.89, 15.06], [5.62, 3.18, 15.17], [3.39, 0.0, 15.17], [1.03, 3.89, 15.29], [4.42, 3.89, 17.0], [2.23, 3.18, 17.12], [0.0, 0.0, 17.12], [2.32, 0.89, 17.23], [1.16, 4.07, 18.95], [3.39, 0.0, 19.06], [5.62, 3.18, 19.06], [5.58, 0.7, 19.17], [2.19, 0.7, 20.89], [0.0, 0.0, 21.0], [2.23, 3.18, 21.0], [4.55, 4.07, 21.12], [5.7, 0.89, 22.83], [5.62, 3.18, 22.95], [3.39, 0.0, 22.95], [1.03, 3.89, 23.06], [4.35, 3.85, 24.73], [2.14, 3.22, 24.98], [0.02, 0.01, 24.89], [2.33, 0.92, 25.0], [1.07, 4.11, 26.82], [3.37, 0.07, 26.86], [5.57, 3.16, 26.76], [5.62, 0.71, 26.97], [2.48, 0.74, 28.81], [2.57, 12.71, 28.37], [2.05, 3.18, 28.93], [4.4, 4.13, 28.69], [3.38, 7.21, 7.32], [3.61, 9.35, 8.0], [5.81, 12.37, 7.93], [5.51, 10.14, 7.2], [2.02, 10.28, 9.27], [6.52, 9.68, 9.18], [0.07, 0.03, 9.35], [6.79, 7.34, 9.49], [5.6, 10.43, 11.17], [1.09, 6.37, 11.28], [3.28, 9.55, 11.28], [3.27, 7.07, 11.41], [6.65, 7.07, 13.12], [4.46, 6.37, 13.23], [6.69, 9.55, 13.23], [2.23, 10.44, 13.34], [3.39, 7.26, 15.06], [3.3, 9.55, 15.17], [7.85, 6.37, 15.17], [5.49, 10.26, 15.29], [2.1, 10.26, 17.0], [6.69, 9.55, 17.12], [4.46, 6.37, 17.12], [6.78, 7.26, 17.23], [5.62, 10.44, 18.95], [7.85, 6.37, 19.06], [3.3, 9.55, 19.06], [3.26, 7.07, 19.17], [6.65, 7.07, 20.89], [4.46, 6.37, 21.0], [6.69, 9.55, 21.0], [2.23, 10.44, 21.12], [3.39, 7.26, 22.83], [3.3, 9.55, 22.95], [7.85, 6.37, 22.95], [5.49, 10.26, 23.06], [2.11, 10.27, 24.73], [6.72, 9.53, 24.87], [4.43, 6.32, 24.87], [6.73, 7.23, 25.02], [5.74, 10.52, 26.71], [7.57, 6.4, 27.05], [3.49, 9.49, 26.63], [3.07, 7.07, 26.82], [6.5, 7.19, 28.93], [4.67, 6.31, 28.15], [6.98, 9.58, 28.67], [2.49, 10.44, 28.63], [5.2, 9.09, 48.8], [7.65, 10.29, 48.14], [3.05, 9.55, 47.96], [4.8, 6.29, 48.26], [3.33, 11.77, 48.16], [6.98, 6.19, 47.6], [6.2, 9.57, 47.58], [4.64, 12.34, 47.23], [2.74, 7.58, 46.91], [6.59, 8.22, 46.62], [5.13, 10.6, 46.59], [2.51, 9.69, 45.65], [7.88, 12.02, 45.38], [4.02, 6.35, 45.36], [3.18, 7.9, 45.06], [8.45, 10.69, 44.53], [6.46, 7.68, 44.34], [4.45, 8.68, 44.29], [2.0, 7.54, 43.97], [5.01, 10.86, 44.0], [7.13, 9.92, 43.74], [2.76, 11.22, 43.35], [4.4, 6.18, 42.35], [6.8, 7.44, 41.96], [2.13, 6.51, 41.75], [5.17, 9.81, 41.77], [2.72, 8.64, 41.38], [7.48, 9.69, 41.35], [5.49, 6.66, 41.15], [4.02, 9.42, 40.65], [3.17, 11.0, 40.42], [7.06, 11.7, 40.26], [4.73, 7.71, 40.0], [1.82, 6.75, 39.26], [7.35, 9.13, 39.01], [4.47, 9.84, 38.83], [3.61, 11.41, 38.61], [7.85, 7.8, 38.11], [6.92, 11.14, 37.91], [4.91, 12.19, 37.88], [2.45, 11.02, 37.49], [4.42, 7.96, 37.5], [6.53, 7.03, 37.3], [2.16, 8.29, 36.9], [4.87, 9.61, 35.9], [7.23, 10.9, 35.51], [2.6, 10.01, 35.34], [4.55, 7.01, 35.27], [3.01, 12.17, 34.92], [6.83, 6.79, 34.89], [5.91, 10.13, 34.69], [3.39, 6.69, 34.15], [2.62, 8.32, 33.83], [6.5, 8.8, 33.83], [4.99, 11.07, 33.59], [2.36, 10.46, 32.27], [7.04, 6.28, 32.52], [3.88, 6.99, 32.33], [2.96, 8.6, 31.97], [7.88, 11.46, 31.57], [6.24, 8.19, 31.61], [4.27, 9.17, 31.07], [1.74, 8.19, 30.99], [4.26, 11.41, 30.86], [6.61, 10.55, 30.72], [8.59, 12.54, 30.52], [4.13, 2.73, 48.8], [6.58, 3.93, 48.14], [1.98, 3.18, 47.96], [5.87, 12.66, 48.26], [2.26, 5.4, 48.16], [8.05, 12.56, 47.6], [5.13, 3.2, 47.58], [3.57, 5.97, 47.23], [1.66, 1.21, 46.91], [5.52, 1.85, 46.62], [4.06, 4.23, 46.59], [1.44, 3.32, 45.65], [6.81, 5.66, 45.38], [5.09, 12.72, 45.36], [2.11, 1.53, 45.06], [7.38, 4.33, 44.53], [5.39, 1.31, 44.34], [3.38, 2.31, 44.29], [0.93, 1.17, 43.97], [3.94, 4.49, 44.0], [6.06, 3.56, 43.74], [1.69, 4.85, 43.35], [5.47, 12.54, 42.35], [5.73, 1.07, 41.96], [1.06, 0.14, 41.75], [4.1, 3.44, 41.77], [1.65, 2.28, 41.38], [6.41, 3.32, 41.35], [4.42, 0.29, 41.15], [2.95, 3.06, 40.65], [2.1, 4.63, 40.42], [5.99, 5.33, 40.26], [3.66, 1.35, 40.0], [0.75, 0.38, 39.26], [6.28, 2.77, 39.01], [3.4, 3.47, 38.83], [2.54, 5.04, 38.61], [6.77, 1.43, 38.11], [5.85, 4.77, 37.91], [3.84, 5.82, 37.88], [1.38, 4.65, 37.49], [3.35, 1.59, 37.5], [5.46, 0.66, 37.3], [1.09, 1.92, 36.9], [3.8, 3.24, 35.9], [6.2, 4.55, 35.53], [1.57, 3.67, 35.3], [3.39, 0.44, 35.29], [2.11, 5.92, 34.9], [5.66, 0.43, 34.95], [4.89, 3.77, 34.71], [2.2, 0.11, 34.18], [1.51, 1.77, 33.98], [5.47, 2.45, 33.85], [4.13, 4.89, 33.65], [1.5, 3.92, 32.9], [7.3, 12.51, 32.76], [2.37, 0.39, 32.3], [2.0, 2.15, 32.19], [7.36, 4.82, 31.72], [5.49, 1.8, 31.51], [3.44, 2.72, 31.56], [0.9, 2.22, 30.94], [3.82, 4.98, 31.31], [5.89, 4.11, 31.39], [1.66, 4.86, 30.35]], "largest_force_eV_per_A": 0.021}, "run_times": ["structure search with the learned potential PET-MAD and D3 (228 atoms): 978 s on 16 vCPUs (AMD EPYC).", "r²SCAN+rVV10 potentials and edges of a bulk crystal in our DFT code, 2 runs (8 to 22 atoms): 5 to 8 s each on 16 vCPUs (AMD EPYC).", "HSE06 band edges of a bulk crystal in our DFT code (8 atoms): 9 s on 16 vCPUs (AMD EPYC).", "HSE06 band edges of a bulk crystal in our DFT code (22 atoms): 12 s on 60 vCPUs (AMD EPYC).", "r²SCAN+rVV10 relaxation of a slab in our DFT code, 5 runs (96 to 228 atoms): 92 to 1,603 s each on 16 vCPUs (AMD EPYC).", "r²SCAN+rVV10 single point of a slab in our DFT code, 5 runs (96 to 228 atoms): 41 to 509 s each on 16 vCPUs (AMD EPYC, Intel Xeon)."]}